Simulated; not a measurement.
{"formula": "Tl2ZrW3O12", "space_group": "C2", "property": "Bader charges", "method": {"name": "r²SCAN, with Bader's analysis of the density", "program": "our DFT code", "known_error": "In our tests on over 100 crystals, our DFT code's and VASP's mean charges of an element differed by 0.01 e in the median, and by about 0.3 e at most, in perchlorates, where our DFT code's match a calculation with all the electrons."}, "notes": ["Sites are numbered by element in the order of the structure's list, and are given only where an element's atoms differ by 0.05 e or more.", "A Bader charge is not an oxidation state: in a salt it's usually smaller, and in an alloy it also counts how the atoms share the space.", "Our own script averages the atoms' charges, and gives any maximum of the density on a bond between two like atoms of a non-metal or metalloid to those atoms.", "The values leave out spin–orbit coupling.", "The remaining notes are on the crystal's structure and ground state.", "In a wide-gap oxide of Ti, V, Nb, Ta, Mo or W, the gap in r²SCAN is typically 0 to 15% below the measured edge of absorption, by our tests."], "structure": {"cell": {"a": 12.701, "b": 7.533, "c": 7.375, "beta": 125.04}, "sites": [["Tl", "4c", 0.1443, 0, 0.3878], ["Zr", "2a", 0, 0.6204, 0], ["W", "2b", 0, 0.5829, 0.5], ["W", "4c", 0.249, 0.8331, 0.9837], ["O", "4c", 0.065, 0.633, 0.3322], ["O", "4c", 0.1227, 0.4297, 0.6909], ["O", "4c", 0.1258, 0.795, 0.6928], ["O", "4c", 0.1334, 0.4319, 0.0602], ["O", "4c", 0.1347, 0.8195, 0.0689], ["O", "4c", 0.1883, 0.1148, 0.9394]], "relaxed_in": "r²SCAN", "starting_structure": "a guess, made by putting other elements into another crystal's structure, and relaxing or resizing it with learned potentials"}, "values": {"mean_charges_e": {"Tl": 0.86, "Zr": 2.72, "W": 3.13, "O": -1.15}, "charges_of_unlike_sites_e": {"O1": -1.2, "O2": -1.11, "O3": -1.14, "O4": -1.18, "O5": -1.21, "O6": -1.08}, "mean_basin_volumes_Å3": {"Tl": 34.7, "Zr": 10.0, "W": 9.0, "O": 15.0}}, "ground_state": {"method": "r²SCAN", "program": "our DFT code", "energy_above_hull_meV_per_atom": 3, "magnetic_order": "none"}, "run_times": {"this_property": ["Our DFT code, r²SCAN single point with Bader charges (18 atoms, 5×5×5 k-mesh): 18 s on 16 vCPUs (Intel Xeon)."]}}